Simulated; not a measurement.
{"property": "how strain changes a hop's barrier", "host": "orthorhombic NiSi", "formula": "NiSi", "defect": "Cu on a site of Ni paired with a vacancy of Ni", "symbol": "Cu_Ni–v_Ni", "method": "Plane-wave PAW DFT, in a supercell of 96 sites with 4×4×4 k-points, Methfessel–Paxton smearing of 0.2 eV and the defect's own symmetry, at 0 K and without vibrations, dispersion or spin–orbit coupling. The starts are the lowest form and the highest saddle of the lowest path for long-range travel that a search with elastic bands had found in r²SCAN, without strain and with an older build. That path keeps the vacancy within 4.3 Å of the guest. PBEsol relaxed the atoms to 0.005 eV/Å without strain, and to 0.01 at each strain of the series. The saddle, to twice those forces, came from a minimum-mode search on 2×2×2 k-points that tested its curvature and order once but not its ends, and was mostly followed by relaxations across that mode and our own Newton steps along it. r²SCAN and RPBE each moved the atoms again, without strain. Each method has its own lattice and elastic constants, and its cutoff's middle is 390 eV in PBEsol, 570 eV in r²SCAN and 390 eV in RPBE. Each relaxed cell was searched for lower electronic states of that symmetry. A strained one starts from the unstrained structure and magnetic order, so another form may come lower under strain. Dipoles come from the stress less the perfect supercell's, averaged over the defect's own symmetry.", "no_result": "In this supercell PBEsol's search didn't end on that hop's saddle, above its lowest form.", "run_times": ["PBEsol relaxation and search for lower states of the perfect supercell, in the DFT code (96 atoms): 40 s on 32 vCPUs (AMD EPYC).", "PBEsol relaxation and search for lower states, in the DFT code (95 atoms): 167 s on 32 vCPUs (AMD EPYC).", "PBEsol relaxations and searches for lower states under strain of the perfect supercell, in the DFT code, 3 runs (96 atoms): 86 to 167 s each on 32 vCPUs (AMD EPYC).", "PBEsol relaxations and searches for lower states under strain, in the DFT code, 3 runs (95 atoms): 328 to 685 s each on 32 vCPUs (AMD EPYC).", "PBEsol saddle search, in the DFT code (95 atoms): 191 s on 32 vCPUs (AMD EPYC).", "PBEsol saddle search and search for lower states, in the DFT code (95 atoms): 208 s on 32 vCPUs (AMD EPYC).", "PBEsol saddle searches and searches for lower states under strain, in the DFT code, 3 runs (95 atoms): 363 to 1,973 s each on 32 vCPUs (AMD EPYC).", "r²SCAN relaxation and search for lower states of the perfect supercell, in the DFT code (96 atoms): 93 s on 32 vCPUs (AMD EPYC).", "r²SCAN relaxation and search for lower states, in the DFT code (95 atoms): 403 s on 32 vCPUs (AMD EPYC).", "r²SCAN saddle search and search for lower states, in the DFT code, 2 runs (95 atoms): 425 to 1,994 s each on 32 vCPUs (AMD EPYC).", "RPBE relaxation and search for lower states of the perfect supercell, in the DFT code (96 atoms): 44 s on 32 vCPUs (AMD EPYC).", "RPBE relaxation and search for lower states, in the DFT code (95 atoms): 186 s on 32 vCPUs (AMD EPYC).", "RPBE saddle search and search for lower states, in the DFT code (95 atoms): 909 s on 32 vCPUs (AMD EPYC)."]}